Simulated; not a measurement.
{"formula": "NaSbO2F2", "space_group": "P2_1/c", "property": "band gap", "method": {"name": "HSE06, without phonons or spin–orbit coupling, but for the values that name the coupling", "program": "dft", "known_error": "In our tests on crystals other than halides to which it gave 4 to 6 eV, HSE06 missed 14 measured band gaps by 0.4 eV on average, nearly always too narrow, and 28 edges of absorption by as much, either way."}, "notes": ["HSE06's band edges were sought on its k-mesh, at points where the ground state's bands lie at or near their edges, and where its own levels pointed to a narrower gap. So a place that symmetry doesn't fix is usually taken from those bands, and is only rough.", "The change that spin–orbit coupling makes to the gap is from HSE06 made self-consistent with it.", "Coordinates of k are in the reciprocal axes of the conventional cell."], "values": {"band_gap_eV": 4.54, "gap_type": "indirect, but nearly direct", "valence_top_at": "near k = (0, 0.33, 0)", "conduction_bottom_at": "Γ", "least_direct_gap_eV": 4.56, "least_direct_gap_at": "Γ", "band_gap_with_spin_orbit_eV": 4.54, "least_direct_gap_with_spin_orbit_eV": 4.56}, "structure": {"cell": {"a": 7.775, "b": 5.433, "c": 7.288, "beta": 100.28}, "sites": [["Na", "4e", 0.1558, 0.2256, 0.3777], ["Sb", "4e", 0.348, 0.7345, 0.203], ["O", "4e", 0.3237, 0.6308, 0.9449], ["O", "4e", 0.438, 0.083, 0.8009], ["F", "4e", 0.1184, 0.5677, 0.1909], ["F", "4e", 0.1966, 0.0172, 0.1146]], "relaxed_in": "r²SCAN", "starting_structure": "a guess, made by putting other elements into another crystal's structure, and relaxing or resizing it with learned potentials"}, "ground_state": {"method": "r²SCAN", "program": "dft", "energy_above_hull_meV_per_atom": 0, "band_gap_eV": 3.4, "band_gap_with_spin_orbit_eV": 3.41, "magnetic_order": "none"}, "run_times": {"this_property": ["HSE06 single point with band energies, 2 runs (24 atoms, 18 k-points): 27 s (bands at 7 k-points) and 27 s (bands at 1 k-point) on 16 vCPUs (Intel Xeon).", "HSE06+SOC single point with band energies (24 atoms, 18 k-points, bands at 1 k-point): 1.8 min on 32 vCPUs (Intel Xeon).", "Together these used 71 vCPU-minutes."]}}